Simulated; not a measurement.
{"material": "I23 Bi₁₂GeO₂₀(100) on Cmcm Ca₃VN₃(100)", "family": "junctions of semiconductors and insulators", "design": {"substrate": "Ca3VN3", "film": "Bi12GeO20", "fit": 1}, "method": "One abrupt interface between two stoichiometric slabs in vacuum, at 0 K, with the film strained to the substrate. Indices are on the axes of each space group's standard setting. Each crystal was relaxed beforehand in r²SCAN+rVV10 in VASP. The learned potential PET-MAD ranked its faces and endings, and with D3 chose the arrangement, and but for magnetic metals and some other magnets set the film's thinning and inner displacements and each slab's far face, which DFT holds as they are. r²SCAN+rVV10 in our DFT code (PAW, 480 eV, dipole correction) relaxed up to 6 Å on each side of the interface, and the same atoms of each slab alone, for up to three pairs of endings. The values are those of the pair with the highest work of separation less the cost of its two cuts, which is the potential's less what the bare slabs gain in DFT. Band edges are those of the unstrained bulk crystals in HSE06, plus any spin–orbit shift, lined up by the atoms' potentials in each slab's middle, and followed to the interface along any field there. The spin–orbit shifts of Bi₁₂GeO₂₀ are HSE06's own, on that build. They're how far the whole zone's edges move, against the mean potential, when the coupling is turned on.", "check_against_measurements": {"summary": "The valence offsets were compared with published measurements on 103 pairs, whatever face was measured, and the conduction offsets on 40, many of them derived from measured gaps. They were 0.91 and 0.93 eV off (root mean square). Half of the valence offsets were within 0.38 eV, but 19 missed by over 1 eV, and the worst by 3.9 eV. Sorted afterwards, those with a face that is said to be made neutral by a partly filled plane, or with a warning of a field, did no better than predicting no change, and those with a gap of over 6 eV were about 1.2 eV off. The work and the dipole are unchecked. About a fifth of the library was added after this comparison: most of its magnets, ordered alloys and semimetals, every crystal of over 24 atoms, and those with Pr, Nd or a noble gas.", "properties": {"valence offset": {"bar": "missed, with a mean error in a change of 0.92 eV, against a bar of 0.35 and 1.76 for predicting no change", "least_change_taken_as_resolved": "0.95 eV"}, "conduction offset": {"bar": "missed, with a mean error in a change of 0.70 eV, against a bar of 0.35 and 1.42 for predicting no change", "least_change_taken_as_resolved": "0.95 eV"}}}, "warnings": ["Only those faces of Bi₁₂GeO₂₀ that have small cells were tried, so it may have one of lower energy.", "Nothing tests how far the two crystals would react in time, or whether this interface could be grown. Other faces, endings or oxygen contents can give very different values."], "caution": "Some of these results are doubtful; see the notes after them.", "substrate": {"formula": "Ca3VN3", "space_group": "Cmcm", "lattice_lengths_A": [8.495, 10.317, 5.046], "face": "(100)", "cells_in_the_ending": 1, "outer_planes_before_relaxing": "Ca₂N₂, Ca₂V₂N₂ at 1.8 Å", "on_the_relaxed_bare_face": "each element's outermost atom lies at a depth of 0.0 Å for Ca, 0.3 Å for N and 1.8 Å for V", "hse06_gap_eV": 1.91, "r2scan_rvv10_gap_without_spin_orbit_coupling_eV": 1.05, "spin_orbit_coupling_included": false, "bare_ionisation_energy_eV": 2.72, "bare_electron_affinity_eV": 0.81}, "film": {"formula": "Bi12GeO20", "space_group": "I23", "lattice_lengths_A": [10.113, 10.113, 10.113], "face": "(100)", "cells_in_the_ending": 1, "outer_planes_before_relaxing": "O₂, Bi₂GeO₄ at 1.0 Å, Bi₂ at 1.2 Å, O₂ at 2.0 Å", "on_the_relaxed_bare_face": "each element's outermost atom lies at a depth of 0.0 Å for O, 0.8 Å for Bi and 0.8 Å for Ge", "note": "The lattice lengths are the unstrained crystal's, and the bare levels the strained film's.", "hse06_gap_eV": 3.22, "r2scan_rvv10_gap_without_spin_orbit_coupling_eV": 2.82, "spin_orbit_coupling_included": true, "bare_ionisation_energy_eV": 6.63, "bare_electron_affinity_eV": 3.41}, "fit": "1 cell of Bi₁₂GeO₂₀(100) on 2 of Ca₃VN₃(100), with [010] along [001], in 104.1 Å² and 300 atoms; the film is strained by +2.0% and −0.2% in the plane and −0.1% along its normal", "values": {"valence_offset_eV": -2.17, "conduction_offset_eV": -0.86, "work_of_separation_J_per_m2": 1.41, "shortest_distance_across_A": 2.21, "interface_dipole_eV": 1.74, "alignment": "staggered (type II), with the lower conduction edge in Bi₁₂GeO₂₀ and the higher valence edge in Ca₃VN₃"}, "standard_errors": {}, "definitions": {"valence_offset_eV": "The film's valence edge less the substrate's.", "conduction_offset_eV": "The film's conduction edge less the substrate's.", "work_of_separation_J_per_m2": "The energy to part the interface into two relaxed slabs, with the film still strained.", "shortest_distance_across_A": "The shortest distance between an atom of the substrate and one of the film.", "interface_dipole_eV": "How far joining raises the film's levels against the substrate's, from where a common vacuum level puts them."}, "search": ["the learned potential PET-MAD, with D3's dispersion, relaxed 32 placings of 2 pairs of endings, and has a work of separation of 1.57 J/m² for this one", "Ca₃VN₃ ends, before relaxing and in one cell of its face, in Ca₂N₂, Ca₂V₂N₂ at 1.8 Å", "Bi₁₂GeO₂₀ ends, before relaxing and in one cell of its face, in O₂, Bi₂GeO₄ at 1.0 Å, Bi₂ at 1.2 Å, O₂ at 2.0 Å", "Bi₁₂GeO₂₀ is chiral, and the search may have laid it in either hand"], "other_endings": null, "bonding": "shortest distance across 2.21 Å (Bi–N, the film's atom first); contacts within 1.17 times their covalent radii and 0.7 Å of both atoms' shortest: Bi–N 1.9 per nm² at 2.21–2.25 Å, O–Ca 8.6 per nm² at 2.22–2.43 Å", "structure": {"cell_A": [[10.093, 0.0, 0.0], [0.0, 10.317, 0.0], [0.0, 0.0, 60.48]], "symbols": "Ca Ca N N Ca Ca V V N N N N Ca Ca Ca Ca N N Ca Ca V V N N N N Ca Ca Ca Ca N N Ca Ca V V N N N N Ca Ca Ca Ca N N Ca Ca V V N N N N Ca Ca Ca Ca N N Ca Ca V V N N N N Ca Ca Ca Ca N N Ca Ca V V N N N N Ca Ca Ca Ca N N Ca Ca V V N N N N Ca Ca Ca Ca N N Ca Ca V V N N N N Ca Ca Ca Ca N N Ca Ca V V N N N N Ca Ca Ca Ca N N Ca Ca V V N N N N Ca Ca Ca Ca N N Ca Ca V V N N N N Ca Ca Ca Ca N N Ca Ca V V N N N N Ca Ca O O Bi Bi Bi Bi O O O O O O O O Bi Bi Bi Bi O O O O Bi Bi O O Ge O O Bi Bi O O O O Bi Bi Bi Bi O O O O O O O O Bi Bi Bi Bi O O O O Bi Bi O O Ge O O Bi Bi O O O O Bi Bi Bi Bi O O O O O O O O Bi Bi Bi Bi O O O O Bi Bi O O Ge O O Bi Bi O O O O Bi Bi Bi Bi O O O O O O O O Bi Bi Bi Bi O O O O Bi Bi O O Ge O O Bi Bi O O", "substrate_atoms": 168, "positions_from_the_learned_potential_A": [[3.78, 1.05, 7.51], [1.25, 9.26, 7.51], [3.77, 9.15, 7.8], [1.25, 1.17, 7.79], [1.26, 6.21, 9.41], [3.78, 4.1, 9.42], [1.26, 2.07, 9.32], [3.78, 8.24, 9.33], [1.25, 3.87, 9.41], [3.77, 6.44, 9.41], [1.26, 1.3, 10.97], [3.78, 9.01, 10.97], [1.26, 9.14, 11.13], [3.78, 1.16, 11.13], [3.78, 6.37, 11.78], [1.26, 3.95, 11.78], [3.78, 3.89, 11.92], [1.25, 6.43, 11.92], [1.26, 1.12, 13.55], [3.78, 9.2, 13.55], [1.26, 7.19, 13.55], [3.78, 3.12, 13.55], [1.26, 9.01, 13.55], [3.78, 1.31, 13.55], [1.26, 6.44, 15.19], [3.78, 3.88, 15.19], [1.26, 3.97, 15.36], [3.78, 6.35, 15.36], [3.78, 1.19, 15.98], [1.26, 9.12, 15.98], [3.78, 9.03, 16.15], [1.26, 1.28, 16.15], [1.26, 6.28, 17.8], [3.78, 4.04, 17.8], [1.26, 2.03, 17.8], [3.78, 8.28, 17.8], [1.26, 3.85, 17.8], [3.78, 6.47, 17.8], [1.26, 1.28, 19.44], [3.78, 9.03, 19.44], [1.26, 9.12, 19.61], [3.78, 1.19, 19.61], [3.78, 6.35, 20.23], [1.26, 3.97, 20.23], [3.78, 3.88, 20.4], [1.26, 6.44, 20.4], [1.26, 1.12, 22.04], [3.78, 9.2, 22.04], [1.26, 7.19, 22.04], [3.78, 3.12, 22.04], [1.26, 9.01, 22.04], [3.78, 1.31, 22.04], [1.26, 6.44, 23.69], [3.78, 3.88, 23.69], [1.26, 3.97, 23.86], [3.78, 6.35, 23.86], [3.78, 1.19, 24.48], [1.26, 9.12, 24.48], [3.78, 9.03, 24.65], [1.26, 1.28, 24.65], [1.26, 6.28, 26.29], [3.78, 4.04, 26.29], [1.26, 2.03, 26.29], [3.78, 8.28, 26.29], [1.26, 3.85, 26.29], [3.78, 6.47, 26.29], [1.26, 1.32, 27.93], [3.76, 9.04, 27.92], [1.19, 9.2, 28.05], [3.8, 1.15, 28.1], [3.78, 6.32, 28.85], [1.29, 3.96, 28.65], [3.77, 3.83, 28.88], [1.25, 6.57, 28.8], [1.29, 1.13, 30.52], [3.75, 9.14, 30.53], [1.32, 7.35, 30.41], [3.81, 3.02, 30.5], [1.1, 9.11, 30.4], [3.75, 1.24, 30.47], [2.82, 6.92, 31.19], [3.72, 3.86, 32.07], [1.67, 4.85, 32.06], [4.49, 6.22, 32.73], [8.83, 1.05, 7.51], [6.3, 9.26, 7.51], [8.82, 9.15, 7.8], [6.29, 1.17, 7.79], [6.3, 6.21, 9.41], [8.82, 4.1, 9.42], [6.31, 2.07, 9.32], [8.83, 8.24, 9.33], [6.3, 3.87, 9.41], [8.82, 6.44, 9.41], [6.3, 1.3, 10.97], [8.83, 9.01, 10.97], [6.3, 9.14, 11.13], [8.83, 1.16, 11.13], [8.83, 6.37, 11.78], [6.3, 3.95, 11.78], [8.82, 3.89, 11.92], [6.3, 6.43, 11.92], [6.31, 1.12, 13.55], [8.83, 9.2, 13.55], [6.31, 7.19, 13.55], [8.83, 3.12, 13.55], [6.31, 9.01, 13.55], [8.83, 1.31, 13.55], [6.31, 6.44, 15.19], [8.83, 3.88, 15.19], [6.31, 3.97, 15.36], [8.83, 6.35, 15.36], [8.83, 1.19, 15.98], [6.31, 9.12, 15.98], [8.83, 9.03, 16.15], [6.31, 1.28, 16.15], [6.31, 6.28, 17.8], [8.83, 4.04, 17.8], [6.31, 2.03, 17.8], [8.83, 8.28, 17.8], [6.31, 3.85, 17.8], [8.83, 6.47, 17.8], [6.31, 1.28, 19.44], [8.83, 9.03, 19.44], [6.31, 9.12, 19.61], [8.83, 1.19, 19.61], [8.83, 6.35, 20.23], [6.31, 3.97, 20.23], [8.83, 3.88, 20.4], [6.31, 6.44, 20.4], [6.31, 1.12, 22.04], [8.83, 9.2, 22.04], [6.31, 7.19, 22.04], [8.83, 3.12, 22.04], [6.31, 9.01, 22.04], [8.83, 1.31, 22.04], [6.31, 6.44, 23.69], [8.83, 3.88, 23.69], [6.31, 3.97, 23.86], [8.83, 6.35, 23.86], [8.83, 1.19, 24.48], [6.31, 9.12, 24.48], [8.83, 9.03, 24.65], [6.31, 1.28, 24.65], [6.31, 6.28, 26.29], [8.83, 4.04, 26.29], [6.31, 2.03, 26.29], [8.83, 8.28, 26.29], [6.31, 3.85, 26.29], [8.83, 6.47, 26.29], [6.3, 1.28, 27.9], [8.79, 9.06, 27.86], [6.31, 9.16, 28.13], [8.79, 1.12, 28.1], [8.86, 6.4, 28.73], [6.34, 3.96, 28.72], [8.88, 3.87, 28.81], [6.34, 6.46, 28.78], [6.27, 1.0, 30.77], [8.76, 9.37, 31.03], [6.47, 7.2, 30.42], [8.95, 3.08, 30.43], [6.22, 8.98, 30.49], [8.82, 1.31, 30.42], [6.56, 6.2, 31.84], [8.58, 3.9, 31.95], [6.34, 3.89, 32.39], [8.76, 6.16, 32.61], [2.19, 7.5, 52.95], [2.22, 4.25, 52.97], [6.98, 7.69, 52.45], [7.53, 4.05, 52.46], [0.56, 5.93, 52.49], [3.86, 5.83, 52.48], [5.17, 8.78, 52.14], [9.34, 2.94, 52.14], [3.54, 0.97, 52.0], [0.84, 0.42, 52.02], [5.98, 5.97, 51.83], [8.54, 5.75, 51.79], [4.16, 3.94, 51.24], [0.24, 7.79, 51.24], [9.15, 1.02, 51.2], [5.35, 0.4, 51.2], [2.34, 2.74, 51.49], [2.06, 9.01, 51.47], [7.07, 3.27, 50.6], [7.43, 8.45, 50.59], [3.33, 6.7, 50.47], [1.1, 5.04, 50.49], [9.16, 7.69, 49.43], [5.34, 4.02, 49.43], [4.73, 9.68, 49.41], [9.79, 2.04, 49.42], [2.21, 5.86, 49.38], [4.7, 2.07, 49.18], [9.82, 9.65, 49.17], [9.02, 4.0, 49.18], [5.5, 7.73, 49.18], [1.29, 6.94, 48.35], [3.12, 4.78, 48.35], [7.41, 3.25, 47.95], [7.11, 8.47, 47.94], [2.02, 2.57, 47.55], [2.4, 9.15, 47.55], [5.49, 0.88, 47.51], [9.02, 0.51, 47.51], [0.24, 3.85, 47.34], [4.18, 7.87, 47.34], [8.61, 6.0, 46.83], [5.91, 5.72, 46.83], [0.86, 0.85, 46.79], [3.56, 0.54, 46.8], [9.23, 9.01, 46.25], [5.28, 2.71, 46.26], [3.99, 6.03, 46.12], [0.44, 5.69, 46.12], [7.43, 7.72, 46.04], [7.09, 3.99, 46.04], [2.1, 8.46, 45.61], [2.32, 3.25, 45.61], [8.2, 1.78, 45.32], [6.31, 9.94, 45.32], [4.05, 2.52, 44.41], [0.37, 9.2, 44.41], [9.77, 4.48, 44.39], [4.75, 7.24, 44.39], [7.26, 0.7, 44.29], [9.77, 7.24, 44.16], [4.75, 4.48, 44.16], [4.03, 9.18, 44.14], [0.4, 2.53, 44.14], [6.2, 1.66, 43.25], [8.32, 10.05, 43.25], [2.35, 8.43, 42.93], [2.08, 3.28, 42.93], [7.06, 7.73, 42.5], [7.45, 3.99, 42.5], [0.45, 6.04, 42.46], [3.97, 5.67, 42.46], [5.29, 9.01, 42.29], [9.23, 2.71, 42.29], [3.56, 0.84, 41.78], [0.86, 0.56, 41.78], [5.91, 6.01, 41.74], [8.61, 5.7, 41.75], [4.18, 3.85, 41.2], [0.23, 7.87, 41.2], [9.03, 0.87, 41.07], [5.49, 0.53, 41.07], [2.38, 2.56, 40.99], [2.04, 9.15, 40.99], [7.15, 3.3, 40.56], [7.36, 8.41, 40.56], [3.16, 6.94, 40.27], [1.26, 4.78, 40.27], [9.1, 7.68, 39.36], [5.42, 4.04, 39.36], [4.72, 9.64, 39.34], [9.8, 2.08, 39.34], [2.21, 5.86, 39.24], [4.72, 2.08, 39.11], [9.79, 9.64, 39.11], [9.07, 4.02, 39.09], [5.44, 7.69, 39.09], [1.23, 6.93, 38.19], [3.22, 4.85, 38.18], [7.36, 3.25, 37.9], [7.08, 8.39, 37.81], [1.92, 2.66, 37.21], [2.32, 9.03, 37.6], [5.53, 0.93, 37.43], [8.98, 0.61, 37.48], [0.22, 3.92, 37.16], [4.03, 7.74, 37.38], [8.62, 5.96, 36.47], [5.97, 5.74, 36.76], [0.77, 0.89, 36.6], [3.7, 0.17, 36.5], [9.11, 9.09, 36.2], [5.16, 2.69, 36.22], [3.98, 5.92, 36.15], [0.49, 5.82, 35.8], [7.35, 7.61, 35.89], [7.01, 3.87, 35.92], [2.02, 8.52, 35.57], [2.31, 3.46, 35.29], [7.84, 1.52, 35.45], [5.98, 9.89, 35.01], [3.95, 2.72, 34.13], [0.18, 9.36, 34.49], [0.25, 4.8, 33.83], [4.55, 7.47, 34.58], [7.13, 0.61, 34.13], [9.75, 7.4, 34.18], [5.13, 4.5, 34.28], [3.9, 9.43, 34.57], [9.79, 2.75, 33.36], [6.27, 1.64, 32.98], [8.31, 9.95, 33.25]], "relaxed_positions_A": [[3.78, 1.05, 7.51], [1.25, 9.26, 7.51], [3.77, 9.15, 7.8], [1.25, 1.17, 7.79], [1.26, 6.21, 9.41], [3.78, 4.1, 9.42], [1.26, 2.07, 9.32], [3.78, 8.24, 9.33], [1.25, 3.87, 9.41], [3.77, 6.44, 9.41], [1.26, 1.3, 10.97], [3.78, 9.01, 10.97], [1.26, 9.14, 11.13], [3.78, 1.16, 11.13], [3.78, 6.37, 11.78], [1.26, 3.95, 11.78], [3.78, 3.89, 11.92], [1.25, 6.43, 11.92], [1.26, 1.12, 13.55], [3.78, 9.2, 13.55], [1.26, 7.19, 13.55], [3.78, 3.12, 13.55], [1.26, 9.01, 13.55], [3.78, 1.31, 13.55], [1.26, 6.44, 15.19], [3.78, 3.88, 15.19], [1.26, 3.97, 15.36], [3.78, 6.35, 15.36], [3.78, 1.19, 15.98], [1.26, 9.12, 15.98], [3.78, 9.03, 16.15], [1.26, 1.28, 16.15], [1.26, 6.28, 17.8], [3.78, 4.04, 17.8], [1.26, 2.03, 17.8], [3.78, 8.28, 17.8], [1.26, 3.85, 17.8], [3.78, 6.47, 17.8], [1.26, 1.28, 19.44], [3.78, 9.03, 19.44], [1.26, 9.12, 19.61], [3.78, 1.19, 19.61], [3.78, 6.35, 20.23], [1.26, 3.97, 20.23], [3.78, 3.88, 20.4], [1.26, 6.44, 20.4], [1.26, 1.12, 22.04], [3.78, 9.2, 22.04], [1.26, 7.19, 22.04], [3.78, 3.12, 22.04], [1.26, 9.01, 22.04], [3.78, 1.31, 22.04], [1.26, 6.44, 23.69], [3.78, 3.88, 23.69], [1.26, 3.97, 23.86], [3.78, 6.35, 23.86], [3.78, 1.19, 24.48], [1.26, 9.12, 24.48], [3.78, 9.03, 24.65], [1.26, 1.28, 24.65], [1.26, 6.28, 26.29], [3.78, 4.04, 26.29], [1.26, 2.03, 26.29], [3.78, 8.28, 26.29], [1.26, 3.85, 26.29], [3.78, 6.47, 26.29], [1.27, 1.32, 27.94], [3.76, 9.02, 27.94], [1.2, 9.19, 28.06], [3.81, 1.15, 28.09], [3.79, 6.35, 28.85], [1.31, 3.95, 28.65], [3.77, 3.84, 28.93], [1.23, 6.57, 28.84], [1.3, 1.13, 30.51], [3.76, 9.15, 30.54], [1.33, 7.36, 30.44], [3.84, 3.03, 30.53], [1.12, 9.12, 30.44], [3.76, 1.26, 30.48], [2.85, 6.93, 31.19], [3.67, 3.86, 32.15], [1.61, 4.82, 32.04], [4.46, 6.2, 32.74], [8.83, 1.05, 7.51], [6.3, 9.26, 7.51], [8.82, 9.15, 7.8], [6.29, 1.17, 7.79], [6.3, 6.21, 9.41], [8.82, 4.1, 9.42], [6.31, 2.07, 9.32], [8.83, 8.24, 9.33], [6.3, 3.87, 9.41], [8.82, 6.44, 9.41], [6.3, 1.3, 10.97], [8.83, 9.01, 10.97], [6.3, 9.14, 11.13], [8.83, 1.16, 11.13], [8.83, 6.37, 11.78], [6.3, 3.95, 11.78], [8.82, 3.89, 11.92], [6.3, 6.43, 11.92], [6.31, 1.12, 13.55], [8.83, 9.2, 13.55], [6.31, 7.19, 13.55], [8.83, 3.12, 13.55], [6.31, 9.01, 13.55], [8.83, 1.31, 13.55], [6.31, 6.44, 15.19], [8.83, 3.88, 15.19], [6.31, 3.97, 15.36], [8.83, 6.35, 15.36], [8.83, 1.19, 15.98], [6.31, 9.12, 15.98], [8.83, 9.03, 16.15], [6.31, 1.28, 16.15], [6.31, 6.28, 17.8], [8.83, 4.04, 17.8], [6.31, 2.03, 17.8], [8.83, 8.28, 17.8], [6.31, 3.85, 17.8], [8.83, 6.47, 17.8], [6.31, 1.28, 19.44], [8.83, 9.03, 19.44], [6.31, 9.12, 19.61], [8.83, 1.19, 19.61], [8.83, 6.35, 20.23], [6.31, 3.97, 20.23], [8.83, 3.88, 20.4], [6.31, 6.44, 20.4], [6.31, 1.12, 22.04], [8.83, 9.2, 22.04], [6.31, 7.19, 22.04], [8.83, 3.12, 22.04], [6.31, 9.01, 22.04], [8.83, 1.31, 22.04], [6.31, 6.44, 23.69], [8.83, 3.88, 23.69], [6.31, 3.97, 23.86], [8.83, 6.35, 23.86], [8.83, 1.19, 24.48], [6.31, 9.12, 24.48], [8.83, 9.03, 24.65], [6.31, 1.28, 24.65], [6.31, 6.28, 26.29], [8.83, 4.04, 26.29], [6.31, 2.03, 26.29], [8.83, 8.28, 26.29], [6.31, 3.85, 26.29], [8.83, 6.47, 26.29], [6.3, 1.29, 27.92], [8.79, 9.05, 27.89], [6.32, 9.14, 28.13], [8.8, 1.13, 28.09], [8.87, 6.41, 28.73], [6.34, 3.96, 28.73], [8.85, 3.86, 28.82], [6.32, 6.48, 28.83], [6.28, 1.03, 30.75], [8.77, 9.4, 31.03], [6.49, 7.21, 30.47], [8.98, 3.11, 30.42], [6.22, 8.99, 30.54], [8.83, 1.34, 30.43], [6.55, 6.2, 31.9], [8.6, 3.95, 31.95], [6.37, 3.89, 32.43], [8.74, 6.17, 32.69], [2.23, 7.47, 52.96], [2.26, 4.22, 52.98], [7.02, 7.65, 52.47], [7.57, 4.01, 52.47], [0.59, 5.9, 52.5], [3.89, 5.79, 52.49], [5.21, 8.75, 52.15], [9.38, 2.9, 52.16], [3.58, 0.94, 52.01], [0.88, 0.39, 52.03], [6.02, 5.93, 51.84], [8.58, 5.71, 51.8], [4.19, 3.91, 51.25], [0.28, 7.75, 51.25], [9.19, 0.99, 51.21], [5.39, 0.36, 51.21], [2.37, 2.71, 51.5], [2.09, 8.98, 51.48], [7.11, 3.23, 50.61], [7.47, 8.42, 50.6], [3.37, 6.66, 50.48], [1.14, 5.0, 50.5], [9.2, 7.66, 49.44], [5.38, 3.99, 49.44], [4.76, 9.65, 49.42], [9.83, 2.0, 49.43], [2.25, 5.83, 49.39], [4.74, 2.03, 49.19], [9.85, 9.61, 49.18], [9.05, 3.96, 49.19], [5.54, 7.69, 49.19], [1.33, 6.9, 48.36], [3.16, 4.74, 48.36], [7.45, 3.21, 47.96], [7.15, 8.44, 47.95], [2.05, 2.53, 47.56], [2.44, 9.12, 47.56], [5.53, 0.85, 47.52], [9.06, 0.48, 47.52], [0.28, 3.81, 47.35], [4.22, 7.83, 47.35], [8.65, 5.96, 46.84], [5.95, 5.68, 46.84], [0.9, 0.82, 46.8], [3.6, 0.51, 46.81], [9.27, 8.97, 46.26], [5.32, 2.67, 46.27], [4.02, 5.99, 46.13], [0.48, 5.66, 46.13], [7.46, 7.68, 46.05], [7.13, 3.96, 46.05], [2.14, 8.42, 45.62], [2.35, 3.22, 45.62], [8.24, 1.74, 45.33], [6.35, 9.9, 45.33], [4.09, 2.48, 44.42], [0.41, 9.16, 44.42], [9.81, 4.44, 44.4], [4.79, 7.2, 44.4], [7.29, 0.66, 44.3], [9.81, 7.2, 44.17], [4.79, 4.44, 44.17], [4.07, 9.15, 44.15], [0.43, 2.5, 44.15], [6.23, 1.63, 43.26], [8.35, 10.01, 43.26], [2.38, 8.4, 42.94], [2.12, 3.25, 42.94], [7.1, 7.69, 42.51], [7.49, 3.96, 42.51], [0.49, 6.0, 42.47], [4.01, 5.64, 42.47], [5.32, 8.97, 42.3], [9.27, 2.67, 42.3], [3.6, 0.81, 41.79], [0.9, 0.52, 41.79], [5.94, 5.98, 41.75], [8.65, 5.66, 41.76], [4.22, 3.81, 41.21], [0.27, 7.83, 41.22], [9.07, 0.83, 41.08], [5.52, 0.5, 41.08], [2.42, 2.53, 41.0], [2.08, 9.12, 41.0], [7.19, 3.27, 40.57], [7.4, 8.38, 40.57], [3.19, 6.9, 40.28], [1.3, 4.74, 40.28], [9.13, 7.64, 39.37], [5.46, 4.0, 39.37], [4.76, 9.6, 39.35], [9.84, 2.04, 39.35], [2.25, 5.82, 39.25], [4.76, 2.05, 39.12], [9.83, 9.6, 39.12], [9.11, 3.99, 39.1], [5.48, 7.66, 39.1], [1.26, 6.91, 38.24], [3.26, 4.8, 38.22], [7.39, 3.24, 37.94], [7.14, 8.33, 37.85], [1.96, 2.62, 37.19], [2.37, 8.99, 37.61], [5.55, 0.92, 37.39], [8.99, 0.58, 37.48], [0.26, 3.89, 37.2], [4.07, 7.7, 37.4], [8.65, 5.93, 36.51], [5.99, 5.71, 36.8], [0.76, 0.88, 36.56], [3.72, 0.15, 36.48], [9.12, 9.09, 36.23], [5.16, 2.72, 36.31], [4.02, 5.88, 36.14], [0.52, 5.79, 35.8], [7.39, 7.58, 35.91], [6.99, 3.84, 35.94], [2.04, 8.46, 35.6], [2.3, 3.46, 35.3], [7.76, 1.47, 35.54], [5.98, 9.85, 35.01], [3.91, 2.72, 34.07], [0.21, 9.36, 34.51], [0.24, 4.8, 33.86], [4.57, 7.43, 34.61], [7.12, 0.6, 34.15], [9.74, 7.39, 34.26], [5.14, 4.48, 34.32], [3.92, 9.39, 34.56], [9.74, 2.75, 33.42], [6.27, 1.64, 33.02], [8.35, 9.97, 33.3]], "largest_force_eV_per_A": 0.033}, "notes_on_the_results": {"warnings": ["The joined cell has rearranged, moving an atom of N in Ca₃VN₃ by 1.9 Å, and another search could end elsewhere.", "The comparison with measurements had no search of the whole zone, and took every spin–orbit shift from r²SCAN, so it doesn't test how the edges of Bi₁₂GeO₂₀ are found here."], "why_null": "Values of other_endings that aren't known to be sound are left out."}, "run_times": ["structure search with the learned potential PET-MAD and D3 (300 atoms): 1,255 s on 16 vCPUs (AMD EPYC).", "r²SCAN+rVV10 potentials and edges of a bulk crystal in our DFT code, 2 runs (14 to 33 atoms): 5 to 10 s each on 16 vCPUs (AMD EPYC).", "HSE06 band edges of a bulk crystal in our DFT code (14 atoms): 10 s on 16 vCPUs (AMD EPYC).", "HSE06 band edges of a bulk crystal in our DFT code (33 atoms): 19 s on 60 vCPUs (AMD EPYC).", "r²SCAN+rVV10 relaxation of a slab in our DFT code, 5 runs (132 to 300 atoms): 155 to 4,488 s each on 16 vCPUs (Intel Xeon).", "r²SCAN+rVV10 single point of a slab in our DFT code, 5 runs (132 to 300 atoms): 74 to 1,592 s each on 16 vCPUs (Intel Xeon).", "HSE06 band edges of Ca₃VN₃, at listed points and over the zone, in our DFT code (14 atoms): 16 s on 16 vCPUs (AMD EPYC).", "HSE06 band edges of Bi₁₂GeO₂₀, at listed points and over the zone, in our DFT code (33 atoms): 41 s on 16 vCPUs (AMD EPYC).", "HSE06 band edges of Bi₁₂GeO₂₀ over the zone, without and with spin–orbit coupling, each started from r²SCAN, in our DFT code (33 atoms): 782 s on 16 vCPUs (Intel Xeon)."]}